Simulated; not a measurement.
{"material": "F-43m HfPdSn(110) on F-43m SiC(110)", "family": "junctions of semiconductors and insulators", "design": {"substrate": "SiC", "film": "HfPdSn", "fit": 1}, "method": "One abrupt interface between two stoichiometric slabs in vacuum, at 0 K, with the film strained to the substrate. Indices are on the axes of each space group's standard setting. Each crystal was relaxed beforehand in r²SCAN+rVV10 in VASP. The learned potential PET-MAD ranked its faces and endings, and with D3 chose the arrangement, and but for magnetic metals and some other magnets set the film's thinning and inner displacements and each slab's far face, which DFT holds as they are. r²SCAN+rVV10 in our DFT code (PAW, 480 eV, dipole correction) relaxed up to 6 Å on each side of the interface, and the same atoms of each slab alone, for up to three pairs of endings. The values are those of the pair with the highest work of separation less the cost of its two cuts, which is the potential's less what the bare slabs gain in DFT. Band edges are those of the unstrained bulk crystals in HSE06, plus any spin–orbit shift from r²SCAN in VASP, lined up by the atoms' potentials in each slab's middle, and followed to the interface along any field there.", "check_against_measurements": {"summary": "The valence offsets were compared with published measurements on 103 pairs, whatever face was measured, and the conduction offsets on 40, many of them derived from measured gaps. They were 0.91 and 0.93 eV off (root mean square). Half of the valence offsets were within 0.38 eV, but 19 missed by over 1 eV, and the worst by 3.9 eV. Sorted afterwards, those with a face that is said to be made neutral by a partly filled plane, or with a warning of a field, did no better than predicting no change, and those with a gap of over 6 eV were about 1.2 eV off. The work and the dipole are unchecked. About a fifth of the library was added after this comparison: most of its magnets, ordered alloys and semimetals, every crystal of over 24 atoms, and those with Pr, Nd or a noble gas.", "properties": {"valence offset": {"bar": "missed, with a mean error in a change of 0.92 eV, against a bar of 0.35 and 1.76 for predicting no change", "least_change_taken_as_resolved": "0.95 eV"}, "conduction offset": {"bar": "missed, with a mean error in a change of 0.70 eV, against a bar of 0.35 and 1.42 for predicting no change", "least_change_taken_as_resolved": "0.95 eV"}}}, "known_limit": "Our DFT code often warns that a k-mesh, which is shifted off Γ, lacks the crystal's symmetry. For 107 bulk crystals with that warning, the HSE06 gaps were within 0.1 eV of VASP's. Its effect on the slabs is untested.", "warnings": ["Nothing tests how far the two crystals would react in time, or whether this interface could be grown. Other faces, endings or oxygen contents can give very different values."], "caution": "Some of these results are doubtful; see the notes after them.", "substrate": {"formula": "SiC", "space_group": "F-43m", "lattice_lengths_A": [4.35, 4.35, 4.35], "face": "(110)", "cells_in_the_ending": 1, "outer_planes_before_relaxing": "SiC, SiC at 1.5 Å", "on_the_relaxed_bare_face": "each element's outermost atom lies at a depth of 0.0 Å for C and 0.2 Å for Si", "hse06_gap_eV": 2.22, "r2scan_rvv10_gap_without_spin_orbit_coupling_eV": 1.68, "spin_orbit_coupling_included": false, "bare_ionisation_energy_eV": 6.72, "bare_electron_affinity_eV": 4.49}, "film": {"formula": "HfPdSn", "space_group": "F-43m", "lattice_lengths_A": [6.301, 6.301, 6.301], "face": "(110)", "cells_in_the_ending": 1, "outer_planes_before_relaxing": "HfPdSn, HfPdSn at 2.2 Å", "on_the_relaxed_bare_face": "each element's outermost atom lies at a depth of 0.0 Å for Sn, 0.3 Å for Pd and 0.4 Å for Hf", "note": "The lattice lengths are the unstrained crystal's, and the bare levels the strained film's.", "hse06_gap_eV": 0.58, "r2scan_rvv10_gap_without_spin_orbit_coupling_eV": 0.48, "spin_orbit_coupling_included": true, "bare_ionisation_energy_eV": 4.66, "bare_electron_affinity_eV": 4.08}, "fit": "1 cell of HfPdSn(110) on 2 of SiC(110), with [1-10] along [001], in 26.8 Å² and 78 atoms; the film is strained by −2.4% and −2.4% in the plane and +1.9% along its normal", "values": {"valence_offset_eV": 1.25, "conduction_offset_eV": -0.4, "work_of_separation_J_per_m2": 3.07, "shortest_distance_across_A": 2.18, "interface_dipole_eV": -0.81, "alignment": "straddling (type I), with the lower conduction edge in HfPdSn and the higher valence edge in HfPdSn"}, "standard_errors": {}, "definitions": {"valence_offset_eV": "The film's valence edge less the substrate's.", "conduction_offset_eV": "The film's conduction edge less the substrate's.", "work_of_separation_J_per_m2": "The energy to part the interface into two relaxed slabs, with the film still strained.", "shortest_distance_across_A": "The shortest distance between an atom of the substrate and one of the film.", "interface_dipole_eV": "How far joining raises the film's levels against the substrate's, from where a common vacuum level puts them."}, "search": ["the learned potential PET-MAD, with D3's dispersion, relaxed 32 placings, and has a work of separation of 3.09 J/m² for this one", "SiC ends, before relaxing and in one cell of its face, in SiC, SiC at 1.5 Å", "HfPdSn ends, before relaxing and in one cell of its face, in HfPdSn, HfPdSn at 2.2 Å"], "other_endings": [], "bonding": "shortest distance across 2.18 Å (Hf–C, the film's atom first); contacts within 1.17 times their covalent radii and 0.7 Å of both atoms' shortest: Hf–C 3.7 per nm² at 2.18 Å, Sn–C 3.7 per nm² at 2.25 Å, Pd–Si 3.7 per nm² at 2.40 Å", "structure": {"cell_A": [[0.0, 4.35, 0.0], [-6.152, 0.0, 0.0], [0.0, 0.0, 53.76]], "symbols": "Si C Si C Si C Si C Si C Si C Si C Si C Si C Si C Si C Si C Si C Si C Si C Si C Si C Si C Si C Si C Si C Si C Si C Si C Hf Pd Sn Hf Pd Sn Hf Pd Sn Hf Pd Sn Hf Pd Sn Hf Pd Sn Hf Pd Sn Hf Pd Sn Hf Pd Sn Hf Pd Sn", "substrate_atoms": 48, "positions_from_the_learned_potential_A": [[-1.54, 1.95, 7.26], [-3.08, 1.13, 7.02], [-3.08, 0.0, 8.49], [-1.54, 3.29, 8.53], [-1.54, 2.17, 10.1], [-3.08, 1.08, 10.07], [-3.08, 0.0, 11.61], [-1.54, 3.27, 11.61], [-1.54, 2.18, 13.15], [-3.08, 1.09, 13.15], [-3.08, 0.0, 14.69], [-1.54, 3.26, 14.69], [-1.54, 2.18, 16.23], [-3.08, 1.09, 16.23], [-3.08, 0.0, 17.76], [-1.54, 3.26, 17.76], [-1.54, 2.17, 19.29], [-3.08, 1.09, 19.3], [-3.08, 4.35, 20.84], [-1.54, 3.26, 20.82], [-1.54, 2.17, 22.35], [-3.07, 1.1, 22.38], [-3.05, 4.32, 23.9], [-1.52, 3.23, 23.83], [-4.62, 1.95, 7.26], [-0.0, 1.13, 7.02], [-0.0, 0.0, 8.49], [-4.62, 3.29, 8.53], [-4.62, 2.17, 10.1], [-0.0, 1.08, 10.07], [-0.0, 0.0, 11.61], [-4.62, 3.27, 11.61], [-4.61, 2.18, 13.15], [0.0, 1.09, 13.15], [-6.15, 0.0, 14.69], [-4.61, 3.26, 14.69], [-4.61, 2.18, 16.23], [-6.15, 1.09, 16.23], [-6.15, 0.0, 17.76], [-4.61, 3.26, 17.76], [-4.61, 2.18, 19.3], [-6.15, 1.09, 19.3], [-6.15, 4.34, 20.83], [-4.61, 3.26, 20.84], [-4.62, 2.17, 22.39], [-0.0, 1.1, 22.35], [-0.03, 4.34, 23.85], [-4.63, 3.33, 23.85], [-4.5, 0.5, 46.4], [-6.05, 2.68, 46.43], [-1.54, 0.5, 46.74], [-1.39, 2.67, 44.28], [-2.94, 0.5, 44.21], [-4.5, 2.68, 44.23], [-4.47, 0.5, 41.97], [-6.02, 2.67, 41.97], [-1.44, 0.5, 41.97], [-1.4, 2.67, 39.7], [-2.95, 0.5, 39.7], [-4.51, 2.67, 39.69], [-4.47, 0.5, 37.43], [-6.02, 2.67, 37.43], [-1.44, 0.5, 37.42], [-1.4, 2.67, 35.16], [-2.95, 0.5, 35.15], [-4.51, 2.67, 35.15], [-4.47, 0.5, 32.88], [-6.02, 2.67, 32.88], [-1.44, 0.5, 32.88], [-1.38, 2.67, 30.6], [-2.95, 0.5, 30.63], [-4.5, 2.67, 30.62], [-4.5, 0.5, 28.39], [-6.02, 2.68, 28.33], [-1.43, 0.5, 28.38], [-1.45, 2.71, 25.94], [-2.97, 0.55, 26.24], [-4.57, 2.62, 25.99]], "relaxed_positions_A": [[-1.54, 1.95, 7.26], [-3.08, 1.13, 7.02], [-3.08, 0.0, 8.49], [-1.54, 3.29, 8.53], [-1.54, 2.17, 10.1], [-3.08, 1.08, 10.07], [-3.08, 0.0, 11.61], [-1.54, 3.27, 11.61], [-1.54, 2.18, 13.15], [-3.08, 1.09, 13.15], [-3.08, 0.0, 14.69], [-1.54, 3.26, 14.69], [-1.54, 2.18, 16.23], [-3.08, 1.09, 16.23], [-3.08, 0.0, 17.76], [-1.54, 3.26, 17.76], [-1.55, 2.18, 19.3], [-3.08, 1.09, 19.3], [-3.09, 4.35, 20.85], [-1.55, 3.26, 20.83], [-1.55, 2.17, 22.36], [-3.09, 1.1, 22.39], [-3.06, 4.32, 23.91], [-1.54, 3.22, 23.85], [-4.62, 1.95, 7.26], [-0.0, 1.13, 7.02], [-0.0, 0.0, 8.49], [-4.62, 3.29, 8.53], [-4.62, 2.17, 10.1], [-0.0, 1.08, 10.07], [-0.0, 0.0, 11.61], [-4.62, 3.27, 11.61], [-4.61, 2.18, 13.15], [0.0, 1.09, 13.15], [-6.15, 0.0, 14.69], [-4.61, 3.26, 14.69], [-4.61, 2.18, 16.23], [-6.15, 1.09, 16.23], [-6.15, 0.0, 17.76], [-4.61, 3.26, 17.76], [-4.62, 2.17, 19.31], [-6.16, 1.09, 19.3], [-6.16, 4.34, 20.84], [-4.62, 3.26, 20.85], [-4.63, 2.17, 22.4], [-0.02, 1.1, 22.37], [-0.06, 4.33, 23.86], [-4.66, 3.35, 23.87], [-4.45, 0.51, 46.43], [-6.0, 2.68, 46.46], [-1.49, 0.5, 46.77], [-1.34, 2.68, 44.31], [-2.88, 0.5, 44.24], [-4.45, 2.68, 44.26], [-4.42, 0.5, 42.0], [-5.97, 2.68, 42.0], [-1.38, 0.5, 41.99], [-1.34, 2.68, 39.73], [-2.89, 0.5, 39.73], [-4.46, 2.68, 39.72], [-4.42, 0.5, 37.45], [-5.97, 2.68, 37.45], [-1.38, 0.5, 37.45], [-1.34, 2.68, 35.18], [-2.89, 0.5, 35.18], [-4.46, 2.68, 35.18], [-4.42, 0.5, 32.91], [-5.97, 2.68, 32.91], [-1.38, 0.5, 32.91], [-1.32, 2.68, 30.62], [-2.9, 0.5, 30.66], [-4.45, 2.68, 30.64], [-4.42, 0.51, 28.39], [-5.94, 2.69, 28.34], [-1.37, 0.51, 28.4], [-1.42, 2.71, 25.97], [-2.87, 0.56, 26.23], [-4.52, 2.61, 25.99]], "largest_force_eV_per_A": 0.053}, "notes_on_the_results": {"warnings": ["Alone, the slab of HfPdSn has states deep in its gap, as a face that isn't fully reconstructed does. Its bare levels, the dipole and the work may therefore be far from a real surface's, and so may the line-up where the crystals hardly bond.", "The joined cell has next to no gap in r²SCAN, so the offsets depend on how the states there are filled."]}, "run_times": ["structure search with the learned potential PET-MAD and D3 (78 atoms): 155 s on 16 vCPUs (AMD EPYC).", "r²SCAN+rVV10 potentials and edges of a bulk crystal in our DFT code, 2 runs (2 to 3 atoms): 6 to 12 s each on 16 vCPUs (Intel Xeon).", "HSE06 band edges of a bulk crystal in our DFT code, 2 runs (2 to 3 atoms): 8 s each on 16 vCPUs (AMD EPYC, Intel Xeon).", "r²SCAN+rVV10 relaxation of a slab in our DFT code, 3 runs (30 to 78 atoms): 25 to 773 s each on 16 vCPUs (AMD EPYC, Intel Xeon).", "r²SCAN+rVV10 single point of a slab in our DFT code, 3 runs (30 to 78 atoms): 13 to 124 s each on 16 vCPUs (AMD EPYC, Intel Xeon)."]}